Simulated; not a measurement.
{"material": "Fm-3m YN(100) on P6₃mc CdS(11-20)", "family": "junctions of semiconductors and insulators", "design": {"substrate": "CdS", "film": "YN", "fit": 1}, "method": "One abrupt interface between two stoichiometric slabs in vacuum, at 0 K, with the film strained to the substrate. Indices are on the axes of each space group's standard setting. Each crystal was relaxed beforehand in r²SCAN+rVV10 in VASP. The learned potential PET-MAD ranked its faces and endings, and with D3 chose the arrangement, and but for magnetic metals and some other magnets set the film's thinning and inner displacements and each slab's far face, which DFT holds as they are. r²SCAN+rVV10 in our DFT code (PAW, 480 eV, dipole correction) relaxed up to 6 Å on each side of the interface, and the same atoms of each slab alone, for up to three pairs of endings. The values are those of the pair with the highest work of separation less the cost of its two cuts, which is the potential's less what the bare slabs gain in DFT. Band edges are those of the unstrained bulk crystals in HSE06, plus any spin–orbit shift from r²SCAN in VASP, lined up by the atoms' potentials in each slab's middle, and followed to the interface along any field there.", "check_against_measurements": {"summary": "The valence offsets were compared with published measurements on 103 pairs, whatever face was measured, and the conduction offsets on 40, many of them derived from measured gaps. They were 0.91 and 0.93 eV off (root mean square). Half of the valence offsets were within 0.38 eV, but 19 missed by over 1 eV, and the worst by 3.9 eV. Sorted afterwards, those with a face that is said to be made neutral by a partly filled plane, or with a warning of a field, did no better than predicting no change, and those with a gap of over 6 eV were about 1.2 eV off. The work and the dipole are unchecked. About a fifth of the library was added after this comparison: most of its magnets, ordered alloys and semimetals, every crystal of over 24 atoms, and those with Pr, Nd or a noble gas.", "properties": {"valence offset": {"bar": "missed, with a mean error in a change of 0.92 eV, against a bar of 0.35 and 1.76 for predicting no change", "least_change_taken_as_resolved": "0.95 eV"}, "conduction offset": {"bar": "missed, with a mean error in a change of 0.70 eV, against a bar of 0.35 and 1.42 for predicting no change", "least_change_taken_as_resolved": "0.95 eV"}}}, "known_limit": "Our DFT code often warns that a k-mesh, which is shifted off Γ, lacks the crystal's symmetry. For 107 bulk crystals with that warning, the HSE06 gaps were within 0.1 eV of VASP's. Its effect on the slabs is untested.", "warnings": ["Nothing tests how far the two crystals would react in time, or whether this interface could be grown. Other faces, endings or oxygen contents can give very different values."], "substrate": {"formula": "CdS", "space_group": "P6_3mc", "lattice_lengths_A": [4.149, 4.149, 6.761], "face": "(11-20)", "cells_in_the_ending": 1, "outer_planes_before_relaxing": "Cd₂S₂, Cd₂S₂ at 2.1 Å", "on_the_relaxed_bare_face": "each element's outermost atom lies at a depth of 0.0 Å for S and 0.6 Å for Cd", "hse06_gap_eV": 2.19, "r2scan_rvv10_gap_without_spin_orbit_coupling_eV": 1.59, "spin_orbit_coupling_included": true, "bare_ionisation_energy_eV": 6.67, "bare_electron_affinity_eV": 4.48}, "film": {"formula": "YN", "space_group": "Fm-3m", "lattice_lengths_A": [4.887, 4.887, 4.887], "face": "(100)", "cells_in_the_ending": 1, "outer_planes_before_relaxing": "YN, YN at 2.4 Å", "on_the_relaxed_bare_face": "each element's outermost atom lies at a depth of 0.0 Å for Y and 0.0 Å for N", "note": "The lattice lengths are the unstrained crystal's, and the bare levels the strained film's.", "hse06_gap_eV": 1.06, "r2scan_rvv10_gap_without_spin_orbit_coupling_eV": 0.55, "spin_orbit_coupling_included": true, "bare_ionisation_energy_eV": 4.12, "bare_electron_affinity_eV": 3.05}, "fit": "4 cells of YN(100) on 1 of CdS(11-20), with [01-1] along [0001], in 48.6 Å² and 116 atoms; the film is strained by +4.0% and −2.2% in the plane and −0.3% along its normal", "values": {"valence_offset_eV": 0.59, "conduction_offset_eV": -0.53, "work_of_separation_J_per_m2": 0.71, "shortest_distance_across_A": 2.36, "interface_dipole_eV": -1.96, "alignment": "straddling (type I), with the lower conduction edge in YN and the higher valence edge in YN"}, "standard_errors": {}, "definitions": {"valence_offset_eV": "The film's valence edge less the substrate's.", "conduction_offset_eV": "The film's conduction edge less the substrate's.", "work_of_separation_J_per_m2": "The energy to part the interface into two relaxed slabs, with the film still strained.", "shortest_distance_across_A": "The shortest distance between an atom of the substrate and one of the film.", "interface_dipole_eV": "How far joining raises the film's levels against the substrate's, from where a common vacuum level puts them."}, "search": ["the learned potential PET-MAD, with D3's dispersion, relaxed 32 placings, and has a work of separation of 0.82 J/m² for this one", "CdS ends, before relaxing and in one cell of its face, in Cd₂S₂, Cd₂S₂ at 2.1 Å", "YN ends, before relaxing and in one cell of its face, in YN, YN at 2.4 Å"], "other_endings": [], "bonding": "shortest distance across 2.36 Å (N–Cd, the film's atom first); contacts within 1.17 times their covalent radii and 0.7 Å of both atoms' shortest: N–Cd 4.1 per nm² at 2.36 Å, Y–S 4.1 per nm² at 2.83 Å", "structure": {"cell_A": [[6.761, 0.0, 0.0], [0.0, 7.187, 0.0], [0.0, 0.0, 56.0]], "symbols": "Cd Cd S S Cd Cd S S Cd Cd S S Cd Cd S S Cd Cd S S Cd Cd S S Cd Cd S S Cd Cd S S Cd Cd S S Y N Y N Y N Y N Y N Y N Y N Y N Y N Y N Y N Y N Y N Y N Y N Y N Y N Y N Y N Y N Y N Y N Y N Y N Y N Y N Y N Y N Y N Y N Y N Y N Y N Y N Y N Y N Y N Y N Y N Y N", "substrate_atoms": 36, "positions_from_the_learned_potential_A": [[6.43, 4.38, 8.17], [3.05, 2.8, 8.17], [4.12, 4.92, 7.56], [0.74, 2.27, 7.55], [6.75, 1.17, 9.67], [3.37, 6.02, 9.68], [4.19, 1.24, 9.77], [0.81, 5.95, 9.77], [6.74, 4.77, 11.87], [3.36, 2.42, 11.87], [4.19, 4.81, 11.8], [0.81, 2.37, 11.79], [0.0, 1.2, 13.89], [3.38, 5.99, 13.89], [4.22, 1.2, 13.89], [0.84, 5.99, 13.89], [0.0, 4.79, 15.97], [3.38, 2.4, 15.97], [4.22, 4.79, 15.97], [0.84, 2.4, 15.97], [0.0, 1.2, 18.04], [3.38, 5.99, 18.04], [4.22, 1.2, 18.04], [0.84, 5.99, 18.04], [0.01, 4.86, 20.14], [3.39, 2.32, 20.15], [4.23, 4.7, 20.05], [0.85, 2.47, 20.06], [6.7, 1.38, 22.11], [3.33, 5.79, 22.11], [4.2, 1.0, 22.19], [0.82, 6.17, 22.2], [6.65, 5.07, 24.2], [3.26, 2.08, 24.2], [4.23, 4.46, 24.02], [0.85, 2.69, 24.02], [3.14, 5.36, 48.45], [4.82, 3.57, 48.42], [1.45, 7.16, 46.08], [3.13, 5.36, 46.1], [3.14, 5.37, 43.64], [1.44, 3.57, 43.64], [4.83, 3.57, 41.21], [3.14, 5.37, 41.21], [3.14, 5.37, 38.77], [4.83, 7.16, 38.77], [1.44, 7.16, 36.33], [3.14, 5.37, 36.33], [3.14, 5.37, 33.9], [1.44, 3.57, 33.9], [1.44, 7.16, 31.46], [3.14, 5.37, 31.46], [3.14, 5.37, 29.03], [4.82, 7.14, 29.01], [1.43, 7.17, 26.64], [3.01, 5.45, 26.79], [6.52, 5.36, 48.45], [1.44, 3.57, 48.42], [4.83, 7.16, 46.08], [6.51, 5.36, 46.1], [6.52, 5.37, 43.64], [4.83, 3.57, 43.64], [1.44, 3.57, 41.21], [6.52, 5.37, 41.21], [6.52, 5.37, 38.77], [1.44, 7.16, 38.77], [4.83, 7.16, 36.33], [6.52, 5.37, 36.33], [6.52, 5.37, 33.9], [4.83, 3.57, 33.9], [4.83, 7.16, 31.46], [6.52, 5.37, 31.46], [6.52, 5.36, 29.02], [1.44, 0.0, 29.01], [4.81, 7.15, 26.63], [6.54, 5.37, 26.58], [3.14, 1.77, 48.45], [4.82, 7.16, 48.42], [1.45, 3.57, 46.08], [3.13, 1.77, 46.1], [3.14, 1.77, 43.64], [1.44, 7.16, 43.64], [4.83, 7.16, 41.21], [3.14, 1.77, 41.21], [3.14, 1.77, 38.77], [4.83, 3.57, 38.77], [1.44, 3.57, 36.33], [3.14, 1.77, 36.33], [3.14, 1.77, 33.9], [1.44, 7.16, 33.9], [1.44, 3.57, 31.46], [3.14, 1.77, 31.46], [3.15, 1.78, 29.02], [4.82, 3.59, 29.0], [1.5, 3.61, 26.6], [3.17, 1.77, 26.57], [6.52, 1.77, 48.45], [1.44, 7.16, 48.42], [4.83, 3.57, 46.08], [6.51, 1.77, 46.1], [6.52, 1.77, 43.64], [4.83, 7.16, 43.64], [1.44, 7.16, 41.21], [6.52, 1.77, 41.21], [6.52, 1.77, 38.77], [1.44, 3.57, 38.77], [4.83, 3.57, 36.33], [6.52, 1.77, 36.33], [6.52, 1.77, 33.9], [4.83, 7.16, 33.9], [4.83, 3.57, 31.46], [6.52, 1.77, 31.46], [6.53, 1.77, 29.03], [1.44, 3.55, 29.01], [4.88, 3.53, 26.6], [6.4, 1.69, 26.79]], "relaxed_positions_A": [[6.43, 4.38, 8.17], [3.05, 2.8, 8.17], [4.12, 4.92, 7.56], [0.74, 2.27, 7.55], [6.75, 1.17, 9.67], [3.37, 6.02, 9.68], [4.19, 1.24, 9.77], [0.81, 5.95, 9.77], [6.74, 4.77, 11.87], [3.36, 2.42, 11.87], [4.19, 4.81, 11.8], [0.81, 2.37, 11.79], [0.0, 1.2, 13.89], [3.38, 5.99, 13.89], [4.22, 1.2, 13.89], [0.84, 5.99, 13.89], [0.0, 4.79, 15.97], [3.38, 2.4, 15.97], [4.22, 4.79, 15.97], [0.84, 2.4, 15.97], [0.0, 1.2, 18.04], [3.38, 5.99, 18.04], [4.22, 1.2, 18.04], [0.84, 5.99, 18.04], [-0.01, 4.87, 20.16], [3.37, 2.31, 20.16], [4.22, 4.7, 20.05], [0.84, 2.48, 20.05], [6.68, 1.41, 22.13], [3.31, 5.75, 22.13], [4.2, 0.96, 22.18], [0.82, 6.21, 22.19], [6.66, 5.12, 24.22], [3.28, 2.04, 24.22], [4.28, 4.4, 23.97], [0.9, 2.76, 23.98], [3.16, 5.37, 48.43], [4.84, 3.57, 48.39], [1.47, 7.17, 46.06], [3.15, 5.37, 46.08], [3.16, 5.37, 43.62], [1.47, 3.57, 43.62], [4.85, 3.57, 41.19], [3.16, 5.37, 41.19], [3.16, 5.37, 38.75], [4.85, 7.17, 38.75], [1.47, 7.17, 36.31], [3.16, 5.37, 36.31], [3.16, 5.37, 33.88], [1.47, 3.57, 33.88], [1.47, 7.17, 31.44], [3.16, 5.37, 31.44], [3.17, 5.37, 29.01], [4.84, 7.14, 29.0], [1.45, 7.19, 26.64], [3.02, 5.46, 26.78], [6.54, 5.37, 48.43], [1.46, 3.57, 48.39], [4.85, 7.17, 46.06], [6.53, 5.37, 46.08], [6.54, 5.37, 43.62], [4.85, 3.57, 43.62], [1.47, 3.57, 41.19], [6.54, 5.37, 41.19], [6.54, 5.37, 38.75], [1.47, 7.17, 38.75], [4.85, 7.17, 36.31], [6.54, 5.37, 36.31], [6.54, 5.37, 33.88], [4.85, 3.57, 33.88], [4.85, 7.17, 31.44], [6.54, 5.37, 31.44], [6.54, 5.36, 29.02], [1.46, 0.01, 29.0], [4.83, 7.15, 26.64], [6.56, 5.38, 26.57], [3.16, 1.77, 48.43], [4.84, 7.16, 48.39], [1.47, 3.57, 46.06], [3.15, 1.77, 46.08], [3.16, 1.78, 43.62], [1.47, 7.17, 43.62], [4.85, 7.17, 41.19], [3.16, 1.78, 41.19], [3.16, 1.78, 38.75], [4.85, 3.57, 38.75], [1.47, 3.57, 36.31], [3.16, 1.78, 36.31], [3.16, 1.78, 33.88], [1.47, 7.17, 33.88], [1.47, 3.57, 31.44], [3.16, 1.78, 31.44], [3.16, 1.79, 29.02], [4.85, 3.59, 28.99], [1.54, 3.64, 26.58], [3.18, 1.77, 26.56], [6.54, 1.77, 48.43], [1.46, 7.16, 48.39], [4.85, 3.57, 46.06], [6.53, 1.77, 46.08], [6.54, 1.78, 43.62], [4.85, 7.17, 43.62], [1.47, 7.17, 41.19], [6.54, 1.78, 41.19], [6.54, 1.78, 38.75], [1.47, 3.57, 38.75], [4.85, 3.57, 36.31], [6.54, 1.78, 36.31], [6.54, 1.78, 33.88], [4.85, 7.17, 33.88], [4.85, 3.57, 31.44], [6.54, 1.78, 31.44], [6.55, 1.78, 29.01], [1.47, 3.56, 28.99], [4.92, 3.51, 26.58], [6.4, 1.69, 26.78]], "largest_force_eV_per_A": 0.035}, "run_times": ["structure search with the learned potential PET-MAD and D3 (116 atoms): 145 s on 16 vCPUs (AMD EPYC).", "r²SCAN+rVV10 potentials and edges of a bulk crystal in our DFT code, 2 runs (2 to 4 atoms): 4 to 5 s each on 16 vCPUs (AMD EPYC, Intel Xeon).", "HSE06 band edges of a bulk crystal in our DFT code, 2 runs (2 to 4 atoms): 5 to 23 s each on 16 vCPUs (AMD EPYC, Intel Xeon).", "r²SCAN+rVV10 relaxation of a slab in our DFT code, 3 runs (36 to 116 atoms): 46 to 368 s each on 16 vCPUs (AMD EPYC, Intel Xeon).", "r²SCAN+rVV10 single point of a slab in our DFT code, 3 runs (36 to 116 atoms): 39 to 264 s each on 16 vCPUs (AMD EPYC)."]}